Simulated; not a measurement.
{"material": "F-43m CdTe(110) on I4₁/a CaZnF₄(101)", "family": "junctions of semiconductors and insulators", "design": {"substrate": "CaZnF4", "film": "CdTe", "fit": 1}, "method": "One abrupt interface between two stoichiometric slabs in vacuum, at 0 K, with the film strained to the substrate. Indices are on the axes of each space group's standard setting. Each crystal was relaxed beforehand in r²SCAN+rVV10 in VASP. The learned potential PET-MAD ranked its faces and endings, and with D3 chose the arrangement, and but for magnetic metals and some other magnets set the film's thinning and inner displacements and each slab's far face, which DFT holds as they are. r²SCAN+rVV10 in our DFT code (PAW, 480 eV, dipole correction) relaxed up to 6 Å on each side of the interface, and the same atoms of each slab alone, for up to three pairs of endings. The values are those of the pair with the highest work of separation less the cost of its two cuts, which is the potential's less what the bare slabs gain in DFT. Band edges are those of the unstrained bulk crystals in HSE06, plus any spin–orbit shift from r²SCAN in VASP, lined up by the atoms' potentials in each slab's middle, and followed to the interface along any field there.", "check_against_measurements": {"summary": "The valence offsets were compared with published measurements on 103 pairs, whatever face was measured, and the conduction offsets on 40, many of them derived from measured gaps. They were 0.91 and 0.93 eV off (root mean square). Half of the valence offsets were within 0.38 eV, but 19 missed by over 1 eV, and the worst by 3.9 eV. Sorted afterwards, those with a face that is said to be made neutral by a partly filled plane, or with a warning of a field, did no better than predicting no change, and those with a gap of over 6 eV were about 1.2 eV off. The work and the dipole are unchecked. About a fifth of the library was added after this comparison: most of its magnets, ordered alloys and semimetals, every crystal of over 24 atoms, and those with Pr, Nd or a noble gas.", "properties": {"valence offset": {"bar": "missed, with a mean error in a change of 0.92 eV, against a bar of 0.35 and 1.76 for predicting no change", "least_change_taken_as_resolved": "0.95 eV"}, "conduction offset": {"bar": "missed, with a mean error in a change of 0.70 eV, against a bar of 0.35 and 1.42 for predicting no change", "least_change_taken_as_resolved": "0.95 eV"}}}, "known_limit": "Our DFT code often warns that a k-mesh, which is shifted off Γ, lacks the crystal's symmetry. For 107 bulk crystals with that warning, the HSE06 gaps were within 0.1 eV of VASP's. Its effect on the slabs is untested.", "warnings": ["Nothing tests how far the two crystals would react in time, or whether this interface could be grown. Other faces, endings or oxygen contents can give very different values."], "caution": "Some of these results are doubtful; see the notes after them.", "substrate": {"formula": "CaZnF4", "space_group": "I4_1/a", "lattice_lengths_A": [5.239, 5.239, 10.921], "face": "(101)", "cells_in_the_ending": 1, "outer_planes_before_relaxing": "F, Zn at 0.4 Å, F at 0.9 Å, F at 1.2 Å", "on_the_relaxed_bare_face": "each element's outermost atom lies at a depth of 0.0 Å for F, 0.8 Å for Zn and 1.4 Å for Ca", "hse06_gap_eV": 7.82, "r2scan_rvv10_gap_without_spin_orbit_coupling_eV": 6.02, "spin_orbit_coupling_included": true, "bare_ionisation_energy_eV": 10.13, "bare_electron_affinity_eV": 2.31}, "film": {"formula": "CdTe", "space_group": "F-43m", "lattice_lengths_A": [6.527, 6.527, 6.527], "face": "(110)", "cells_in_the_ending": 1, "outer_planes_before_relaxing": "CdTe, CdTe at 2.3 Å", "on_the_relaxed_bare_face": "each element's outermost atom lies at a depth of 0.0 Å for Te and 0.8 Å for Cd", "note": "The lattice lengths are the unstrained crystal's, and the bare levels the strained film's.", "hse06_gap_eV": 1.29, "r2scan_rvv10_gap_without_spin_orbit_coupling_eV": 1.17, "spin_orbit_coupling_included": true, "bare_ionisation_energy_eV": 5.47, "bare_electron_affinity_eV": 4.18}, "fit": "3 cells of CdTe(110) on 3 of CaZnF₄(101), with [001] along [11-1], in 95.2 Å² and 204 atoms; the film is strained by +4.7% and +0.6% in the plane and −1.9% along its normal", "values": {"valence_offset_eV": 4.85, "conduction_offset_eV": -1.68, "work_of_separation_J_per_m2": 0.36, "shortest_distance_across_A": 2.26, "interface_dipole_eV": 0.19, "alignment": "straddling (type I), with the lower conduction edge in CdTe and the higher valence edge in CdTe"}, "standard_errors": {}, "definitions": {"valence_offset_eV": "The film's valence edge less the substrate's.", "conduction_offset_eV": "The film's conduction edge less the substrate's.", "work_of_separation_J_per_m2": "The energy to part the interface into two relaxed slabs, with the film still strained.", "shortest_distance_across_A": "The shortest distance between an atom of the substrate and one of the film.", "interface_dipole_eV": "How far joining raises the film's levels against the substrate's, from where a common vacuum level puts them."}, "search": ["the learned potential PET-MAD, with D3's dispersion, relaxed 32 placings of 2 pairs of endings, and has a work of separation of 0.42 J/m² for this one", "CaZnF₄ ends, before relaxing and in one cell of its face, in F, Zn at 0.4 Å, F at 0.9 Å, F at 1.2 Å", "CdTe ends, before relaxing and in one cell of its face, in CdTe, CdTe at 2.3 Å"], "other_endings": ["in the same DFT with CaZnF₄ ending in CaF, F at 0.5 Å, F at 0.8 Å, Zn at 1.3 Å, which ranks 0.10 J/m² behind: valence offset +3.84 eV, conduction offset −2.69 eV, dipole +0.77 eV and work of separation 0.33 J/m², with a bare ionisation energy of 8.54 eV for CaZnF₄ and Cd–F nearest across (its joined cell's furthest atom, of F, moved 0.94 Å)"], "bonding": "shortest distance across 2.26 Å (Cd–F, the film's atom first); contacts within 1.17 times their covalent radii and 0.7 Å of both atoms' shortest: Cd–F 1.1 per nm² at 2.26 Å, Te–Zn 2.1 per nm² at 2.55–2.63 Å, Te–Ca 1.1 per nm² at 3.58 Å", "structure": {"cell_A": [[-2.62, 6.056, 0.0], [-13.099, -6.056, 0.0], [0.0, 0.0, 53.76]], "symbols": "F Zn F F Ca F F Ca F F Zn F F Zn F F Ca F F Ca F F Zn F F Zn F F Ca F F Ca F F Zn F F Zn F F Ca F F Ca F F Zn F F Zn F F Ca F F Ca F F Zn F F Zn F F Ca F F Ca F F Zn F F Zn F F Ca F F Ca F F Zn F F Zn F F Ca F F Ca F F Zn F F Zn F F Ca F F Ca F F Zn F F Zn F F Ca F F Ca F F Zn F F Zn F F Ca F F Ca F F Zn F F Zn F F Ca F F Ca F F Zn F Cd Te Cd Te Cd Te Cd Te Cd Te Cd Te Cd Te Cd Te Cd Te Cd Te Cd Te Cd Te Cd Te Cd Te Cd Te Cd Te Cd Te Cd Te Cd Te Cd Te Cd Te Cd Te Cd Te Cd Te Cd Te Cd Te Cd Te Cd Te Cd Te Cd Te", "substrate_atoms": 144, "positions_from_the_learned_potential_A": [[-9.7, 0.3, 6.64], [-5.44, 1.7, 7.43], [-6.79, 3.23, 7.48], [-4.32, 3.27, 7.7], [-3.13, -0.93, 8.03], [-7.03, 0.83, 8.16], [-9.62, 0.86, 9.19], [-8.1, 2.66, 9.28], [-4.11, 4.82, 9.86], [-4.07, -1.71, 10.08], [-5.51, 0.07, 10.62], [-6.7, 1.61, 10.82], [-9.23, 2.66, 11.28], [-5.33, 4.04, 11.53], [-9.52, 0.07, 12.11], [-1.66, -0.59, 12.42], [-7.86, 1.52, 12.82], [-6.59, 3.5, 12.93], [-3.89, 3.14, 13.89], [-5.24, -0.94, 14.0], [-6.19, 1.17, 14.4], [-8.81, 0.51, 14.72], [-5.24, 2.66, 15.18], [-6.59, 3.97, 15.61], [-3.89, 4.94, 15.94], [-7.86, 0.2, 16.36], [-4.28, 2.34, 16.83], [-6.9, 1.68, 17.15], [-5.24, -2.27, 17.55], [-3.97, -0.29, 17.66], [-3.89, 5.41, 18.62], [-5.24, 1.33, 18.73], [-6.19, 3.44, 19.12], [-8.81, 2.78, 19.44], [-2.63, -1.1, 19.91], [-9.25, 0.25, 20.38], [-6.49, 1.24, 20.74], [-7.83, 2.6, 21.07], [-4.24, 4.32, 21.48], [-6.9, 4.07, 21.94], [-10.62, 0.08, 22.26], [-9.2, 2.11, 22.43], [-6.63, 1.81, 23.39], [-5.25, 3.71, 23.51], [-3.84, -0.54, 24.57], [-1.68, 0.0, 23.45], [-8.34, 1.63, 24.34], [-10.23, 2.24, 24.85], [-4.47, 0.3, 6.64], [-13.3, -4.36, 7.43], [-1.55, 3.23, 7.48], [-12.18, -2.78, 7.7], [-13.61, -0.93, 8.03], [-1.79, 0.83, 8.16], [-4.39, 0.86, 9.19], [-2.86, 2.66, 9.28], [-11.97, -1.24, 9.86], [-14.55, -1.71, 10.08], [-0.27, 0.07, 10.62], [-1.46, 1.61, 10.82], [-3.99, 2.66, 11.28], [-13.19, -2.02, 11.53], [-4.28, 0.07, 12.11], [-12.14, -0.59, 12.42], [-2.62, 1.52, 12.82], [-14.45, -2.56, 12.93], [-11.75, -2.91, 13.89], [-2.62, 5.12, 14.0], [-0.95, 1.17, 14.4], [-3.57, 0.51, 14.72], [-13.1, -3.4, 15.18], [-14.45, -2.09, 15.61], [-11.75, -1.12, 15.94], [-2.62, 0.2, 16.36], [-12.14, -3.72, 16.83], [-1.66, 1.68, 17.15], [-2.62, 3.79, 17.55], [-14.45, -0.29, 17.66], [-11.75, -0.65, 18.62], [-13.1, -4.73, 18.73], [-14.05, -2.62, 19.12], [-3.57, 2.78, 19.44], [-13.07, -1.16, 19.85], [-3.96, 0.22, 20.42], [-1.33, 1.03, 20.7], [-2.73, 2.31, 21.07], [-12.39, -1.33, 21.64], [-1.8, 3.6, 22.19], [-5.46, -0.04, 22.44], [-3.88, 1.77, 22.59], [-1.35, 2.32, 24.96], [-13.03, -2.45, 23.58], [-14.21, -0.44, 23.91], [-11.6, -0.77, 24.14], [-2.88, 1.26, 24.37], [-4.36, 2.27, 25.06], [-14.94, 0.3, 6.64], [-10.68, 1.7, 7.43], [-9.41, -2.82, 7.48], [-6.94, -2.78, 7.7], [-8.37, -0.93, 8.03], [-12.27, 0.83, 8.16], [-12.24, -5.19, 9.19], [-10.72, -3.4, 9.28], [-6.73, -1.24, 9.86], [-9.31, -1.71, 10.08], [-10.75, 0.07, 10.62], [-11.94, 1.61, 10.82], [-11.85, -3.4, 11.28], [-7.95, -2.02, 11.53], [-14.76, 0.07, 12.11], [-6.9, -0.59, 12.42], [-10.48, -4.53, 12.82], [-9.21, -2.56, 12.93], [-6.51, -2.91, 13.89], [-10.48, -0.94, 14.0], [-11.43, 1.17, 14.4], [-14.05, 0.51, 14.72], [-7.86, -3.4, 15.18], [-9.21, -2.09, 15.61], [-6.51, -1.12, 15.94], [-13.1, 0.2, 16.36], [-9.52, 2.34, 16.83], [-9.52, -4.38, 17.15], [-10.48, -2.27, 17.55], [-9.21, -0.29, 17.66], [-6.51, -0.65, 18.62], [-10.48, 1.33, 18.73], [-8.81, -2.62, 19.12], [-11.43, -3.28, 19.44], [-7.97, -1.04, 19.78], [-14.46, 0.11, 20.29], [-11.81, 1.18, 20.6], [-10.61, -3.69, 21.17], [-7.02, -1.41, 21.42], [-9.8, -2.02, 21.8], [-2.54, 5.86, 22.16], [-12.2, -4.09, 22.21], [-9.51, -4.31, 23.1], [-8.09, -2.3, 23.25], [-8.85, -0.16, 23.78], [-6.3, -1.36, 24.01], [-12.85, 0.78, 24.66], [-11.75, -3.79, 24.94], [-11.36, -1.25, 46.37], [-13.02, -3.38, 47.12], [-12.43, -4.8, 44.77], [-12.21, 0.83, 44.7], [-11.55, -0.79, 42.45], [-13.08, -3.24, 42.45], [-12.42, -4.83, 40.19], [-12.21, 0.8, 40.19], [-11.55, -0.79, 37.93], [-13.08, -3.24, 37.93], [-12.42, -4.83, 35.67], [-12.21, 0.8, 35.66], [-11.55, -0.79, 33.4], [-13.08, -3.24, 33.4], [-12.42, -4.83, 31.14], [-12.21, 0.8, 31.14], [-11.51, -0.94, 28.91], [-13.22, -3.19, 28.95], [-12.96, -4.66, 26.6], [-12.55, 0.98, 27.19], [-6.99, 0.77, 46.37], [-8.65, -1.36, 47.12], [-8.06, -2.78, 44.77], [-7.85, 2.85, 44.7], [-7.18, 1.23, 42.45], [-8.72, -1.22, 42.45], [-8.06, -2.81, 40.19], [-7.84, 2.82, 40.19], [-7.18, 1.23, 37.93], [-8.72, -1.22, 37.93], [-8.06, -2.81, 35.67], [-7.84, 2.82, 35.66], [-7.18, 1.23, 33.4], [-8.72, -1.22, 33.4], [-8.06, -2.81, 31.14], [-7.84, 2.82, 31.14], [-7.06, 1.1, 28.98], [-8.68, -1.24, 28.86], [-7.79, -3.3, 27.1], [-7.65, 2.64, 26.69], [-2.63, 2.79, 46.37], [-4.29, 0.66, 47.12], [-3.69, -0.76, 44.77], [-3.48, 4.87, 44.7], [-2.82, 3.25, 42.45], [-4.35, 0.8, 42.45], [-3.69, -0.79, 40.19], [-3.48, 4.84, 40.19], [-2.82, 3.25, 37.93], [-4.35, 0.8, 37.93], [-3.69, -0.79, 35.67], [-3.48, 4.84, 35.66], [-2.82, 3.25, 33.4], [-4.35, 0.8, 33.4], [-3.69, -0.79, 31.14], [-3.48, 4.84, 31.14], [-2.9, 3.45, 28.74], [-4.26, 0.82, 28.86], [-3.57, -0.99, 26.84], [-3.43, 4.87, 26.4]], "relaxed_positions_A": [[-9.7, 0.3, 6.64], [-5.44, 1.7, 7.43], [-6.79, 3.23, 7.48], [-4.32, 3.27, 7.7], [-3.13, -0.93, 8.03], [-7.03, 0.83, 8.16], [-9.62, 0.86, 9.19], [-8.1, 2.66, 9.28], [-4.11, 4.82, 9.86], [-4.07, -1.71, 10.08], [-5.51, 0.07, 10.62], [-6.7, 1.61, 10.82], [-9.23, 2.66, 11.28], [-5.33, 4.04, 11.53], [-9.52, 0.07, 12.11], [-1.66, -0.59, 12.42], [-7.86, 1.52, 12.82], [-6.59, 3.5, 12.93], [-3.89, 3.14, 13.89], [-5.24, -0.94, 14.0], [-6.19, 1.17, 14.4], [-8.81, 0.51, 14.72], [-5.24, 2.66, 15.18], [-6.59, 3.97, 15.61], [-3.89, 4.94, 15.94], [-7.86, 0.2, 16.36], [-4.28, 2.34, 16.83], [-6.9, 1.68, 17.15], [-5.24, -2.27, 17.55], [-3.97, -0.29, 17.66], [-3.89, 5.41, 18.62], [-5.24, 1.33, 18.73], [-6.19, 3.44, 19.12], [-8.81, 2.78, 19.44], [-2.63, -1.11, 19.94], [-9.24, 0.25, 20.36], [-6.49, 1.23, 20.72], [-7.83, 2.58, 21.08], [-4.22, 4.32, 21.48], [-6.88, 4.07, 21.9], [-10.61, 0.1, 22.25], [-9.23, 2.11, 22.4], [-6.65, 1.81, 23.34], [-5.26, 3.71, 23.51], [-3.86, -0.52, 24.48], [-1.7, 0.04, 23.39], [-8.34, 1.64, 24.36], [-10.23, 2.22, 24.82], [-4.47, 0.3, 6.64], [-13.3, -4.36, 7.43], [-1.55, 3.23, 7.48], [-12.18, -2.78, 7.7], [-13.61, -0.93, 8.03], [-1.79, 0.83, 8.16], [-4.39, 0.86, 9.19], [-2.86, 2.66, 9.28], [-11.97, -1.24, 9.86], [-14.55, -1.71, 10.08], [-0.27, 0.07, 10.62], [-1.46, 1.61, 10.82], [-3.99, 2.66, 11.28], [-13.19, -2.02, 11.53], [-4.28, 0.07, 12.11], [-12.14, -0.59, 12.42], [-2.62, 1.52, 12.82], [-14.45, -2.56, 12.93], [-11.75, -2.91, 13.89], [-2.62, 5.12, 14.0], [-0.95, 1.17, 14.4], [-3.57, 0.51, 14.72], [-13.1, -3.4, 15.18], [-14.45, -2.09, 15.61], [-11.75, -1.12, 15.94], [-2.62, 0.2, 16.36], [-12.14, -3.72, 16.83], [-1.66, 1.68, 17.15], [-2.62, 3.79, 17.55], [-14.45, -0.29, 17.66], [-11.75, -0.65, 18.62], [-13.1, -4.73, 18.73], [-14.05, -2.62, 19.12], [-3.57, 2.78, 19.44], [-13.06, -1.17, 19.87], [-3.96, 0.22, 20.4], [-1.33, 1.03, 20.67], [-2.72, 2.32, 21.07], [-12.32, -1.35, 21.62], [-1.74, 3.63, 22.11], [-5.43, -0.03, 22.48], [-3.87, 1.8, 22.57], [-1.35, 2.34, 24.92], [-13.03, -2.45, 23.57], [-14.19, -0.43, 23.85], [-11.59, -0.76, 24.1], [-2.87, 1.26, 24.38], [-4.37, 2.24, 25.02], [-14.94, 0.3, 6.64], [-10.68, 1.7, 7.43], [-9.41, -2.82, 7.48], [-6.94, -2.78, 7.7], [-8.37, -0.93, 8.03], [-12.27, 0.83, 8.16], [-12.24, -5.19, 9.19], [-10.72, -3.4, 9.28], [-6.73, -1.24, 9.86], [-9.31, -1.71, 10.08], [-10.75, 0.07, 10.62], [-11.94, 1.61, 10.82], [-11.85, -3.4, 11.28], [-7.95, -2.02, 11.53], [-14.76, 0.07, 12.11], [-6.9, -0.59, 12.42], [-10.48, -4.53, 12.82], [-9.21, -2.56, 12.93], [-6.51, -2.91, 13.89], [-10.48, -0.94, 14.0], [-11.43, 1.17, 14.4], [-14.05, 0.51, 14.72], [-7.86, -3.4, 15.18], [-9.21, -2.09, 15.61], [-6.51, -1.12, 15.94], [-13.1, 0.2, 16.36], [-9.52, 2.34, 16.83], [-9.52, -4.38, 17.15], [-10.48, -2.27, 17.55], [-9.21, -0.29, 17.66], [-6.51, -0.65, 18.62], [-10.48, 1.33, 18.73], [-8.81, -2.62, 19.12], [-11.43, -3.28, 19.44], [-7.95, -1.06, 19.82], [-14.47, 0.09, 20.27], [-11.82, 1.17, 20.57], [-10.58, -3.67, 21.18], [-6.98, -1.41, 21.44], [-9.74, -2.0, 21.75], [-2.54, 5.88, 22.15], [-12.2, -4.08, 22.17], [-9.52, -4.3, 23.06], [-8.09, -2.29, 23.26], [-8.82, -0.15, 23.73], [-6.28, -1.39, 23.99], [-12.84, 0.79, 24.64], [-11.75, -3.8, 24.87], [-11.38, -1.22, 46.36], [-13.04, -3.35, 47.12], [-12.44, -4.77, 44.76], [-12.23, 0.86, 44.69], [-11.56, -0.77, 42.44], [-13.1, -3.21, 42.44], [-12.44, -4.8, 40.18], [-12.22, 0.82, 40.18], [-11.56, -0.77, 37.92], [-13.1, -3.21, 37.92], [-12.44, -4.8, 35.66], [-12.22, 0.82, 35.65], [-11.56, -0.77, 33.39], [-13.1, -3.21, 33.39], [-12.44, -4.8, 31.13], [-12.22, 0.82, 31.13], [-11.53, -0.92, 28.92], [-13.25, -3.16, 28.94], [-12.91, -4.65, 26.61], [-12.53, 1.0, 27.16], [-7.01, 0.8, 46.36], [-8.67, -1.33, 47.12], [-8.08, -2.75, 44.76], [-7.86, 2.87, 44.69], [-7.2, 1.25, 42.44], [-8.73, -1.19, 42.44], [-8.07, -2.78, 40.18], [-7.86, 2.84, 40.18], [-7.2, 1.25, 37.92], [-8.73, -1.19, 37.92], [-8.07, -2.78, 35.66], [-7.86, 2.84, 35.65], [-7.2, 1.25, 33.39], [-8.73, -1.19, 33.39], [-8.07, -2.78, 31.13], [-7.86, 2.84, 31.13], [-7.08, 1.12, 29.01], [-8.69, -1.21, 28.83], [-7.78, -3.28, 27.11], [-7.64, 2.65, 26.69], [-2.64, 2.82, 46.36], [-4.3, 0.69, 47.12], [-3.71, -0.74, 44.76], [-3.5, 4.89, 44.69], [-2.83, 3.27, 42.44], [-4.36, 0.82, 42.44], [-3.7, -0.77, 40.18], [-3.49, 4.86, 40.18], [-2.83, 3.27, 37.92], [-4.36, 0.82, 37.92], [-3.7, -0.77, 35.66], [-3.49, 4.86, 35.65], [-2.83, 3.27, 33.39], [-4.36, 0.82, 33.39], [-3.7, -0.77, 31.13], [-3.49, 4.86, 31.13], [-2.94, 3.49, 28.72], [-4.28, 0.86, 28.85], [-3.62, -0.95, 26.82], [-3.47, 4.91, 26.38]], "largest_force_eV_per_A": 0.051}, "notes_on_the_results": {"warnings": ["The joined cell has rearranged, moving an atom of F in CaZnF₄ by 1.7 Å, and another search could end elsewhere."]}, "run_times": ["structure search with the learned potential PET-MAD and D3 (204 atoms): 1,031 s on 16 vCPUs (AMD EPYC).", "r²SCAN+rVV10 potentials and edges of a bulk crystal in our DFT code, 2 runs (2 to 12 atoms): 4 to 9 s each on 16 vCPUs (AMD EPYC).", "HSE06 band edges of a bulk crystal in our DFT code, 2 runs (2 to 12 atoms): 9 to 11 s each on 16 vCPUs (AMD EPYC).", "r²SCAN+rVV10 relaxation of a slab in our DFT code, 5 runs (60 to 204 atoms): 91 to 1,722 s each on 16 vCPUs (AMD EPYC, Intel Xeon).", "r²SCAN+rVV10 single point of a slab in our DFT code, 5 runs (60 to 204 atoms): 56 to 709 s each on 16 vCPUs (AMD EPYC, Intel Xeon)."]}